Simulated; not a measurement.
{"material": "F-43m AlP(110) on Pmc2₁ InGaN₂(100) [wurtzite (11-20)]", "family": "junctions of semiconductors and insulators", "design": {"substrate": "InGaN2", "film": "AlP", "fit": 1}, "method": "One abrupt interface between two stoichiometric slabs in vacuum, at 0 K, with the film strained to the substrate. Indices are on the axes of each space group's standard setting. Each crystal was relaxed beforehand in r²SCAN+rVV10 in VASP. The learned potential PET-MAD ranked its faces and endings, and with D3 chose the arrangement, and but for magnetic metals and some other magnets set the film's thinning and inner displacements and each slab's far face, which DFT holds as they are. r²SCAN+rVV10 in our DFT code (PAW, 480 eV, dipole correction) relaxed up to 6 Å on each side of the interface, and the same atoms of each slab alone, for up to three pairs of endings. The values are those of the pair with the highest work of separation less the cost of its two cuts, which is the potential's less what the bare slabs gain in DFT. Band edges are those of the unstrained bulk crystals in HSE06, plus any spin–orbit shift from r²SCAN in VASP, lined up by the atoms' potentials in each slab's middle, and followed to the interface along any field there.", "check_against_measurements": {"summary": "The valence offsets were compared with published measurements on 103 pairs, whatever face was measured, and the conduction offsets on 40, many of them derived from measured gaps. They were 0.91 and 0.93 eV off (root mean square). Half of the valence offsets were within 0.38 eV, but 19 missed by over 1 eV, and the worst by 3.9 eV. Sorted afterwards, those with a face that is said to be made neutral by a partly filled plane, or with a warning of a field, did no better than predicting no change, and those with a gap of over 6 eV were about 1.2 eV off. The work and the dipole are unchecked. About a fifth of the library was added after this comparison: most of its magnets, ordered alloys and semimetals, every crystal of over 24 atoms, and those with Pr, Nd or a noble gas.", "properties": {"valence offset": {"bar": "missed, with a mean error in a change of 0.92 eV, against a bar of 0.35 and 1.76 for predicting no change", "least_change_taken_as_resolved": "0.95 eV"}, "conduction offset": {"bar": "missed, with a mean error in a change of 0.70 eV, against a bar of 0.35 and 1.42 for predicting no change", "least_change_taken_as_resolved": "0.95 eV"}}}, "known_limit": "Our DFT code often warns that a k-mesh, which is shifted off Γ, lacks the crystal's symmetry. For 107 bulk crystals with that warning, the HSE06 gaps were within 0.1 eV of VASP's. Its effect on the slabs is untested.", "warnings": ["Under this face, InGaN₂'s ordered cell has planes with unlike shares of In and Ga, where a random alloy's are alike. So its bare levels and the values belong to this ordering and ending, and needn't be the alloy's.", "InGaN₂ is a small ordered cell, which stands for a crystal whose mixed atoms are usually disordered. Its gap and band edges may differ from a random one's by a few tenths of an eV.", "Nothing tests how far the two crystals would react in time, or whether this interface could be grown. Other faces, endings or oxygen contents can give very different values."], "caution": "Some of these results are doubtful; see the notes after them.", "substrate": {"formula": "InGaN2", "space_group": "Pmc2_1", "lattice_lengths_A": [3.341, 5.848, 5.45], "face": "(100)", "cells_in_the_ending": 1, "outer_planes_before_relaxing": "In₂N₂, Ga₂N₂ at 1.7 Å", "on_the_relaxed_bare_face": "each element's outermost atom lies at a depth of 0.0 Å for N, 0.1 Å for In and 1.6 Å for Ga", "hse06_gap_eV": 1.59, "r2scan_rvv10_gap_without_spin_orbit_coupling_eV": 0.82, "spin_orbit_coupling_included": true, "bare_ionisation_energy_eV": 5.53, "bare_electron_affinity_eV": 3.94}, "film": {"formula": "AlP", "space_group": "F-43m", "lattice_lengths_A": [5.464, 5.464, 5.464], "face": "(110)", "cells_in_the_ending": 1, "outer_planes_before_relaxing": "AlP, AlP at 1.9 Å", "on_the_relaxed_bare_face": "each element's outermost atom lies at a depth of 0.0 Å for P and 0.6 Å for Al", "note": "The lattice lengths are the unstrained crystal's, and the bare levels the strained film's.", "hse06_gap_eV": 2.27, "r2scan_rvv10_gap_without_spin_orbit_coupling_eV": 1.86, "spin_orbit_coupling_included": false, "bare_ionisation_energy_eV": 6.31, "bare_electron_affinity_eV": 4.04}, "fit": "3 cells of AlP(110) on 2 of InGaN₂(100), with [001] along [001], in 63.7 Å² and 172 atoms; the film is strained by +0.9% and −0.2% in the plane and +0.0% along its normal", "values": {"valence_offset_eV": 0.6, "conduction_offset_eV": 1.27, "work_of_separation_J_per_m2": 1.66, "shortest_distance_across_A": 1.81, "interface_dipole_eV": 1.37, "alignment": "staggered (type II), with the lower conduction edge in InGaN₂ and the higher valence edge in AlP"}, "standard_errors": {}, "definitions": {"valence_offset_eV": "The film's valence edge less the substrate's.", "conduction_offset_eV": "The film's conduction edge less the substrate's.", "work_of_separation_J_per_m2": "The energy to part the interface into two relaxed slabs, with the film still strained.", "shortest_distance_across_A": "The shortest distance between an atom of the substrate and one of the film.", "interface_dipole_eV": "How far joining raises the film's levels against the substrate's, from where a common vacuum level puts them."}, "search": ["the learned potential PET-MAD, with D3's dispersion, relaxed 32 placings of 2 pairs of endings, and has a work of separation of 1.58 J/m² for this one", "InGaN₂ ends, before relaxing and in one cell of its face, in In₂N₂, Ga₂N₂ at 1.7 Å", "AlP ends, before relaxing and in one cell of its face, in AlP, AlP at 1.9 Å", "InGaN₂'s indices are on its ordered cell's axes, and its (100) is the (11-20) face of its parent wurtzite"], "other_endings": ["in the same DFT with InGaN₂ ending in Ga₂N₂, In₂N₂ at 1.7 Å, which ranks 0.07 J/m² behind: valence offset +1.06 eV, conduction offset +1.73 eV, dipole +0.65 eV and work of separation 1.59 J/m², with a bare ionisation energy of 6.71 eV for InGaN₂ and Al–N nearest across (its joined cell's furthest atom, of Al, moved 1.46 Å; less sure, for charge in r²SCAN's own bands and a rearranged joined cell)"], "bonding": "shortest distance across 1.81 Å (P–N, the film's atom first); contacts within 1.17 times their covalent radii and 0.7 Å of both atoms' shortest: P–N 1.6 per nm² at 1.81 Å, Al–N 4.7 per nm² at 1.86–1.91 Å, P–In 3.1 per nm² at 2.48–2.51 Å", "structure": {"cell_A": [[5.45, 0.0, 0.0], [0.0, 11.697, 0.0], [0.0, 0.0, 56.0]], "symbols": "Ga Ga N N In In N N Ga Ga N N In In N N Ga Ga N N In In N N Ga Ga N N In In N N Ga Ga N N In In N N Ga Ga N N In In N N Ga Ga N N In In N N Ga Ga N N In In N N Ga Ga N N In In N N Ga Ga N N In In N N Ga Ga N N In In N N Ga Ga N N In In N N Ga Ga N N In In N N Ga Ga N N In In N N Al P Al P Al P Al P Al P Al P Al P Al P Al P Al P Al P Al P Al P Al P Al P Al P Al P Al P Al P Al P Al P Al P Al P Al P Al P Al P Al P Al P Al P Al P", "substrate_atoms": 112, "positions_from_the_learned_potential_A": [[2.82, 3.64, 7.72], [0.09, 2.21, 7.73], [4.62, 3.78, 7.4], [1.89, 2.07, 7.4], [5.43, 4.88, 9.04], [2.7, 0.97, 9.04], [2.15, 4.76, 9.14], [4.87, 1.09, 9.14], [2.74, 3.85, 10.81], [0.01, 2.0, 10.82], [4.68, 3.78, 10.76], [1.96, 2.07, 10.76], [0.0, 4.84, 12.45], [2.73, 1.01, 12.45], [2.17, 4.77, 12.45], [4.9, 1.08, 12.45], [2.73, 3.86, 14.12], [0.01, 1.99, 14.12], [4.68, 3.76, 14.12], [1.95, 2.09, 14.12], [0.0, 4.84, 15.79], [2.73, 1.01, 15.79], [2.17, 4.77, 15.79], [4.9, 1.08, 15.79], [2.73, 3.86, 17.46], [0.01, 1.99, 17.46], [4.68, 3.76, 17.46], [1.95, 2.09, 17.46], [0.0, 4.84, 19.13], [2.73, 1.01, 19.13], [2.17, 4.77, 19.13], [4.9, 1.08, 19.13], [2.73, 3.86, 20.8], [0.01, 1.99, 20.8], [4.68, 3.76, 20.8], [1.95, 2.09, 20.8], [0.0, 4.84, 22.47], [2.73, 1.01, 22.47], [2.17, 4.77, 22.47], [4.9, 1.08, 22.47], [2.73, 3.86, 24.14], [0.01, 1.99, 24.14], [4.68, 3.76, 24.14], [1.95, 2.09, 24.14], [0.01, 4.84, 25.8], [2.72, 1.0, 25.8], [2.17, 4.76, 25.84], [4.89, 1.08, 25.83], [2.76, 3.86, 27.46], [5.42, 1.99, 27.48], [4.69, 3.8, 27.51], [1.92, 2.13, 27.47], [5.44, 4.72, 29.26], [2.56, 1.03, 29.11], [2.22, 4.71, 29.25], [4.9, 1.24, 29.19], [2.82, 9.48, 7.72], [0.09, 8.06, 7.73], [4.62, 9.63, 7.4], [1.89, 7.91, 7.4], [5.43, 10.72, 9.04], [2.7, 6.82, 9.04], [2.15, 10.61, 9.14], [4.87, 6.94, 9.14], [2.74, 9.7, 10.81], [0.01, 7.85, 10.82], [4.68, 9.63, 10.76], [1.96, 7.92, 10.76], [0.0, 10.69, 12.45], [2.73, 6.86, 12.45], [2.17, 10.62, 12.45], [4.9, 6.93, 12.45], [2.73, 9.71, 14.12], [0.01, 7.84, 14.12], [4.68, 9.61, 14.12], [1.95, 7.93, 14.12], [0.0, 10.69, 15.79], [2.73, 6.86, 15.79], [2.17, 10.62, 15.79], [4.9, 6.93, 15.79], [2.73, 9.71, 17.46], [0.01, 7.84, 17.46], [4.68, 9.61, 17.46], [1.95, 7.93, 17.46], [0.0, 10.69, 19.13], [2.73, 6.86, 19.13], [2.17, 10.62, 19.13], [4.9, 6.93, 19.13], [2.73, 9.71, 20.8], [0.01, 7.84, 20.8], [4.68, 9.61, 20.8], [1.95, 7.93, 20.8], [0.0, 10.69, 22.47], [2.73, 6.86, 22.47], [2.17, 10.62, 22.47], [4.9, 6.93, 22.47], [2.73, 9.71, 24.14], [0.01, 7.84, 24.14], [4.68, 9.61, 24.14], [1.95, 7.93, 24.14], [5.44, 10.68, 25.83], [2.74, 6.84, 25.77], [2.16, 10.62, 25.77], [4.9, 6.92, 25.82], [2.74, 9.68, 27.37], [5.43, 7.83, 27.49], [4.67, 9.59, 27.5], [1.92, 7.9, 27.44], [0.01, 10.62, 29.37], [2.6, 6.9, 29.12], [2.11, 10.6, 28.93], [4.92, 6.83, 29.18], [1.19, 4.39, 48.0], [0.09, 2.44, 48.6], [4.32, 2.44, 46.58], [2.96, 4.39, 46.49], [1.58, 4.39, 44.55], [0.21, 2.44, 44.59], [4.32, 2.44, 42.65], [2.96, 4.39, 42.65], [1.59, 4.39, 40.71], [0.24, 2.44, 40.71], [4.32, 2.44, 38.78], [2.96, 4.39, 38.78], [1.59, 4.39, 36.85], [0.24, 2.44, 36.85], [4.33, 2.46, 34.88], [2.96, 4.38, 34.87], [1.75, 4.36, 32.84], [0.25, 2.52, 32.88], [4.52, 2.02, 30.86], [3.18, 4.27, 30.69], [1.19, 8.29, 48.0], [0.09, 6.34, 48.6], [4.32, 6.34, 46.58], [2.96, 8.28, 46.49], [1.58, 8.29, 44.55], [0.21, 6.34, 44.59], [4.32, 6.34, 42.65], [2.96, 8.29, 42.65], [1.59, 8.28, 40.71], [0.24, 6.34, 40.71], [4.32, 6.34, 38.78], [2.96, 8.29, 38.78], [1.59, 8.28, 36.85], [0.24, 6.34, 36.85], [4.33, 6.3, 34.9], [3.01, 8.27, 34.99], [1.47, 8.36, 33.24], [0.34, 6.29, 32.98], [4.68, 6.9, 31.03], [2.75, 8.11, 31.3], [1.19, 0.49, 48.0], [0.09, 10.23, 48.6], [4.32, 10.23, 46.58], [2.96, 0.49, 46.49], [1.58, 0.49, 44.55], [0.21, 10.24, 44.59], [4.32, 10.23, 42.65], [2.96, 0.49, 42.65], [1.59, 0.49, 40.71], [0.24, 10.23, 40.71], [4.32, 10.23, 38.78], [2.96, 0.49, 38.78], [1.59, 0.49, 36.85], [0.24, 10.23, 36.85], [4.33, 10.25, 34.91], [2.97, 0.51, 34.98], [1.39, 0.44, 33.23], [0.11, 10.21, 32.94], [3.13, 10.21, 30.45], [2.89, 0.54, 31.53]], "relaxed_positions_A": [[2.82, 3.64, 7.72], [0.09, 2.21, 7.73], [4.62, 3.78, 7.4], [1.89, 2.07, 7.4], [5.43, 4.88, 9.04], [2.7, 0.97, 9.04], [2.15, 4.76, 9.14], [4.87, 1.09, 9.14], [2.74, 3.85, 10.81], [0.01, 2.0, 10.82], [4.68, 3.78, 10.76], [1.96, 2.07, 10.76], [0.0, 4.84, 12.45], [2.73, 1.01, 12.45], [2.17, 4.77, 12.45], [4.9, 1.08, 12.45], [2.73, 3.86, 14.12], [0.01, 1.99, 14.12], [4.68, 3.76, 14.12], [1.95, 2.09, 14.12], [0.0, 4.84, 15.79], [2.73, 1.01, 15.79], [2.17, 4.77, 15.79], [4.9, 1.08, 15.79], [2.73, 3.86, 17.46], [0.01, 1.99, 17.46], [4.68, 3.76, 17.46], [1.95, 2.09, 17.46], [0.0, 4.84, 19.13], [2.73, 1.01, 19.13], [2.17, 4.77, 19.13], [4.9, 1.08, 19.13], [2.73, 3.86, 20.8], [0.01, 1.99, 20.8], [4.68, 3.76, 20.8], [1.95, 2.09, 20.8], [0.0, 4.84, 22.47], [2.73, 1.01, 22.47], [2.17, 4.77, 22.47], [4.9, 1.08, 22.47], [2.73, 3.86, 24.14], [0.01, 1.99, 24.14], [4.68, 3.76, 24.14], [1.95, 2.09, 24.14], [-0.01, 4.82, 25.85], [2.72, 1.01, 25.82], [2.17, 4.75, 25.84], [4.89, 1.11, 25.83], [2.74, 3.85, 27.49], [5.41, 2.01, 27.52], [4.68, 3.83, 27.59], [1.92, 2.11, 27.49], [5.36, 4.84, 29.41], [2.47, 0.99, 29.16], [2.15, 4.68, 29.25], [4.92, 1.14, 29.17], [2.82, 9.48, 7.72], [0.09, 8.06, 7.73], [4.62, 9.63, 7.4], [1.89, 7.91, 7.4], [5.43, 10.72, 9.04], [2.7, 6.82, 9.04], [2.15, 10.61, 9.14], [4.87, 6.94, 9.14], [2.74, 9.7, 10.81], [0.01, 7.85, 10.82], [4.68, 9.63, 10.76], [1.96, 7.92, 10.76], [0.0, 10.69, 12.45], [2.73, 6.86, 12.45], [2.17, 10.62, 12.45], [4.9, 6.93, 12.45], [2.73, 9.71, 14.12], [0.01, 7.84, 14.12], [4.68, 9.61, 14.12], [1.95, 7.93, 14.12], [0.0, 10.69, 15.79], [2.73, 6.86, 15.79], [2.17, 10.62, 15.79], [4.9, 6.93, 15.79], [2.73, 9.71, 17.46], [0.01, 7.84, 17.46], [4.68, 9.61, 17.46], [1.95, 7.93, 17.46], [0.0, 10.69, 19.13], [2.73, 6.86, 19.13], [2.17, 10.62, 19.13], [4.9, 6.93, 19.13], [2.73, 9.71, 20.8], [0.01, 7.84, 20.8], [4.68, 9.61, 20.8], [1.95, 7.93, 20.8], [0.0, 10.69, 22.47], [2.73, 6.86, 22.47], [2.17, 10.62, 22.47], [4.9, 6.93, 22.47], [2.73, 9.71, 24.14], [0.01, 7.84, 24.14], [4.68, 9.61, 24.14], [1.95, 7.93, 24.14], [5.44, 10.71, 25.82], [2.74, 6.83, 25.78], [2.15, 10.63, 25.74], [4.9, 6.9, 25.8], [2.73, 9.66, 27.34], [5.45, 7.83, 27.45], [4.66, 9.59, 27.43], [1.95, 7.87, 27.45], [-0.04, 10.54, 29.31], [2.67, 6.83, 29.15], [2.07, 10.58, 28.87], [4.93, 6.95, 29.16], [1.16, 4.41, 47.98], [0.06, 2.46, 48.58], [4.29, 2.46, 46.55], [2.93, 4.41, 46.47], [1.55, 4.41, 44.53], [0.18, 2.46, 44.57], [4.29, 2.46, 42.62], [2.93, 4.41, 42.62], [1.56, 4.41, 40.69], [0.21, 2.46, 40.69], [4.29, 2.46, 38.76], [2.93, 4.41, 38.76], [1.56, 4.41, 36.82], [0.21, 2.46, 36.82], [4.3, 2.49, 34.83], [2.92, 4.42, 34.82], [1.72, 4.46, 32.76], [0.24, 2.54, 32.81], [4.51, 1.94, 30.81], [3.14, 4.08, 30.65], [1.16, 8.31, 47.98], [0.06, 6.36, 48.58], [4.29, 6.36, 46.55], [2.93, 8.31, 46.47], [1.55, 8.31, 44.53], [0.18, 6.36, 44.57], [4.29, 6.36, 42.62], [2.93, 8.31, 42.62], [1.56, 8.31, 40.69], [0.21, 6.36, 40.69], [4.29, 6.36, 38.76], [2.93, 8.31, 38.76], [1.56, 8.31, 36.82], [0.21, 6.36, 36.82], [4.34, 6.31, 34.82], [3.02, 8.27, 35.0], [1.47, 8.32, 33.3], [0.21, 6.38, 32.79], [4.99, 7.84, 30.85], [2.67, 8.03, 31.31], [1.16, 0.51, 47.98], [0.06, 10.25, 48.58], [4.29, 10.25, 46.55], [2.93, 0.51, 46.47], [1.55, 0.51, 44.53], [0.18, 10.26, 44.57], [4.29, 10.25, 42.62], [2.93, 0.51, 42.62], [1.56, 0.51, 40.69], [0.21, 10.26, 40.69], [4.29, 10.25, 38.76], [2.93, 0.51, 38.76], [1.56, 0.51, 36.82], [0.21, 10.26, 36.82], [4.28, 10.26, 34.9], [2.94, 0.53, 34.94], [1.37, 0.44, 33.18], [0.09, 10.17, 32.96], [3.02, 10.09, 30.4], [2.97, 0.38, 31.55]], "largest_force_eV_per_A": 0.029}, "notes_on_the_results": {"warnings": ["The joined cell has rearranged, moving an atom of Al in AlP by 1.7 Å, and another search could end elsewhere."]}, "run_times": ["structure search with the learned potential PET-MAD and D3 (172 atoms): 247 s on 16 vCPUs (Intel Xeon).", "r²SCAN+rVV10 potentials and edges of a bulk crystal in our DFT code, 2 runs (2 to 8 atoms): 4 to 12 s each on 16 vCPUs (AMD EPYC).", "HSE06 band edges of a bulk crystal in our DFT code, 2 runs (2 to 8 atoms): 4 to 22 s each on 16 vCPUs (AMD EPYC).", "r²SCAN+rVV10 relaxation of a slab in our DFT code, 5 runs (60 to 172 atoms): 36 to 712 s each on 16 vCPUs (AMD EPYC).", "r²SCAN+rVV10 single point of a slab in our DFT code, 5 runs (60 to 172 atoms): 15 to 383 s each on 16 vCPUs (AMD EPYC, Intel Xeon)."]}